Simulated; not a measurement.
{"series": "Paramagnetic pairs with a vacancy of Mg in rock-salt MgO, at the charge 0", "what_changes": "its partner (a small v is a vacancy)", "about": "These values are gathered from the members' own records, and the series may have further members that aren't given here. A pair of members is compared in the methods that have both. The methods disagree on it if two put it in opposite orders, each by more than any stated margin, and it's otherwise too close to tell if one is within that margin. Signs are counted likewise. A percentage is null where the mean size is within the margin. Agreement between methods doesn't show that they're right.", "quantities": [{"quantity": "the principal hyperfine coupling of ²⁵Mg, for the shell and along the axis where it's largest in HSE06, in MHz", "methods_and_checks": ["These are calculated by DFT in VASP, in HSE06, a dielectric-dependent PBE0, r²SCAN and PBEsol, all at HSE06's static structure, with no spin–orbit coupling. Even in the hybrids, a small isotropic part can be off by tens of per cent or more for that reason, as each record's tests on radicals show. Each cell has one k-point. For the same spin density a coupling goes as 1/S. Against measured couplings, HSE06's median error in size was 7% for nuclei other than transition-metal guests' own, which passed our check, and 39% for those, which missed it: d³ and d⁵ ions were too small, and the d⁷ and d⁸ ions of Co, Ni and Cu too large."], "members": [{"member": "Al_Mg, S = 1/2", "HSE06": 6.33, "DD-PBE0": 5.93, "r²SCAN": 4.87, "PBEsol": 3.11}, {"member": "B_Mg, S = 1/2", "HSE06": 6.78, "DD-PBE0": 6.36, "r²SCAN": 5.03, "PBEsol": 3.21}, {"member": "F_O, S = 1/2", "HSE06": 6.39, "DD-PBE0": 5.96, "r²SCAN": 5.0, "PBEsol": 3.25}, {"member": "Ga_Mg, S = 1/2", "HSE06": 6.36, "DD-PBE0": 5.99, "r²SCAN": 4.92, "PBEsol": 3.19}, {"member": "H_i, S = 1/2", "HSE06": 6.45, "DD-PBE0": 6.06, "r²SCAN": 5.0, "PBEsol": 3.22}, {"member": "Li_Mg, S = 1/2", "HSE06": 0.76, "DD-PBE0": 0.75, "r²SCAN": 0.79, "PBEsol": 0.79}, {"member": "N_O, S = 1/2", "note": "never the lowest charge", "HSE06": 6.75, "DD-PBE0": 7.16, "r²SCAN": 5.88, "PBEsol": 4.11}, {"member": "Na_Mg, S = 3/2", "HSE06": 2.23, "DD-PBE0": 2.13, "r²SCAN": 1.69, "PBEsol": 1.07}, {"member": "Sc_Mg, S = 1/2", "HSE06": 6.38, "DD-PBE0": 5.99, "r²SCAN": 4.9, "PBEsol": 3.2}], "agreement": {"margin": 1.0, "all methods": {"on_each_member's_sign": {"agree": 8, "disagree": 0, "too_close_to_tell": 1}, "on_each_pair's_order": {"agree": 14, "disagree": 0, "too_close_to_tell": 22}}, "DD-PBE0 against HSE06": {"on_each_member's_sign": {"agree": 8, "disagree": 0, "too_close_to_tell": 1}, "on_each_pair's_order": {"agree": 15, "disagree": 0, "too_close_to_tell": 21}, "mean_difference": -0.233, "mean_absolute_difference_as_percent_of_the_mean_size": 6.0, "mean_absolute_difference_in_changes_between_members_as_percent_of_their_mean_size": 13.7}, "r²SCAN against HSE06": {"on_each_member's_sign": {"agree": 8, "disagree": 0, "too_close_to_tell": 1}, "on_each_pair's_order": {"agree": 14, "disagree": 0, "too_close_to_tell": 22}, "mean_difference": -1.15, "mean_absolute_difference_as_percent_of_the_mean_size": 21.5, "mean_absolute_difference_in_changes_between_members_as_percent_of_their_mean_size": 29.5}, "PBEsol against HSE06": {"on_each_member's_sign": {"agree": 8, "disagree": 0, "too_close_to_tell": 1}, "on_each_pair's_order": {"agree": 14, "disagree": 0, "too_close_to_tell": 22}, "mean_difference": -2.59, "mean_absolute_difference_as_percent_of_the_mean_size": 48.2, "mean_absolute_difference_in_changes_between_members_as_percent_of_their_mean_size": 57.5}}}, {"quantity": "the principal hyperfine coupling of ¹⁷O, for the shell and along the axis where it's largest in HSE06, in MHz", "methods_and_checks": ["These are calculated by DFT in VASP, in HSE06, a dielectric-dependent PBE0, r²SCAN and PBEsol, all at HSE06's static structure, with no spin–orbit coupling. Even in the hybrids, a small isotropic part can be off by tens of per cent or more for that reason, as each record's tests on radicals show. Each cell has one k-point. For the same spin density a coupling goes as 1/S. Against measured couplings, HSE06's median error in size was 7% for nuclei other than transition-metal guests' own, which passed our check, and 39% for those, which missed it: d³ and d⁵ ions were too small, and the d⁷ and d⁸ ions of Co, Ni and Cu too large."], "members": [{"member": "Al_Mg, S = 1/2", "HSE06": -280.0, "DD-PBE0": -303.0, "r²SCAN": -259.0, "PBEsol": -160.0}, {"member": "B_Mg, S = 1/2", "HSE06": -275.0, "DD-PBE0": -301.0, "r²SCAN": -242.0, "PBEsol": -146.0}, {"member": "F_O, S = 1/2", "HSE06": -279.0, "DD-PBE0": -303.0, "r²SCAN": -259.0, "PBEsol": -159.0}, {"member": "Ga_Mg, S = 1/2", "HSE06": -278.0, "DD-PBE0": -302.0, "r²SCAN": -257.0, "PBEsol": -158.0}, {"member": "H_i, S = 1/2", "HSE06": -277.0, "DD-PBE0": -300.0, "r²SCAN": -256.0, "PBEsol": -155.0}, {"member": "Li_Mg, S = 1/2", "HSE06": -213.0, "DD-PBE0": -225.0, "r²SCAN": -225.0, "PBEsol": -166.0}, {"member": "N_O, S = 1/2", "note": "never the lowest charge", "HSE06": -93.5, "DD-PBE0": -94.4, "r²SCAN": -105.0, "PBEsol": -86.4}, {"member": "Na_Mg, S = 3/2", "HSE06": -92.3, "DD-PBE0": -98.7, "r²SCAN": -93.0, "PBEsol": -53.0}, {"member": "Sc_Mg, S = 1/2", "HSE06": -278.0, "DD-PBE0": -302.0, "r²SCAN": -255.0, "PBEsol": -157.0}], "agreement": {"margin": 1.0, "all methods": {"on_each_member's_sign": {"agree": 9, "disagree": 0}, "on_each_pair's_order": {"agree": 18, "disagree": 7, "too_close_to_tell": 11}}, "DD-PBE0 against HSE06": {"on_each_member's_sign": {"agree": 9, "disagree": 0}, "on_each_pair's_order": {"agree": 24, "disagree": 1, "too_close_to_tell": 11}, "mean_difference": -18.1, "mean_absolute_difference_as_percent_of_the_mean_size": 7.9, "mean_absolute_difference_in_changes_between_members_as_percent_of_their_mean_size": 12.4}, "r²SCAN against HSE06": {"on_each_member's_sign": {"agree": 9, "disagree": 0}, "on_each_pair's_order": {"agree": 30, "disagree": 0, "too_close_to_tell": 6}, "mean_difference": 12.8, "mean_absolute_difference_as_percent_of_the_mean_size": 7.9, "mean_absolute_difference_in_changes_between_members_as_percent_of_their_mean_size": 22.8}, "PBEsol against HSE06": {"on_each_member's_sign": {"agree": 9, "disagree": 0}, "on_each_pair's_order": {"agree": 24, "disagree": 6, "too_close_to_tell": 6}, "mean_difference": 91.7, "mean_absolute_difference_as_percent_of_the_mean_size": 40.0, "mean_absolute_difference_in_changes_between_members_as_percent_of_their_mean_size": 61.4}}}]}